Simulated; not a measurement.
{"series": "Adsorption of compounds of C on bare NiSi(010), in the setting Pnma, whose b is the shortest axis", "what_changes": "the ligands", "about": "These values are gathered from the members' own records, and the series may have further members that aren't given here. A pair of members is compared in the methods that have both. The methods disagree on it if two put it in opposite orders, each by more than any stated margin, and it's otherwise too close to tell if one is within that margin. Signs are counted likewise. A percentage is null where the mean size is within the margin. Agreement between methods doesn't show that they're right.", "quantities": [{"quantity": "adsorption energy, in eV", "methods_and_checks": ["Plane-wave PAW DFT, with one adsorbate in a periodic slab's cell. A learned potential proposed the poses, r²SCAN+rVV10 relaxed the best, and the other functionals took its lowest structure, which they relaxed again on metals and left as it was elsewhere, so another form may be lower in them. Each value is for the lowest structure found in which the adsorbate stays whole, counted from the clean slab and the free adsorbate, and is negative for binding. A member that reacted in every start, or in effect in its lowest structure, is missing. Reactions weren't searched for and no barrier was calculated, so a member with no remark on a lower product may be only metastable too. Members can also differ in their cell, as each one's coverage shows, and unlike surfaces in their slab's thickness and in how fully they're ended."], "members": [{"member": "CH4", "note": "0.9 per nm²; no bond to the surface; counted from a metastable form of the clean slab; its class is unchecked against measurements", "r²SCAN+rVV10": -0.19, "rev-vdW-DF2": -0.12, "vdW-DF2": -0.13}, {"member": "CH3F", "note": "0.9 per nm²; F partly bonded to the surface's Ni at 2.30 Å; counted from a metastable form of the clean slab; its class is unchecked against measurements", "r²SCAN+rVV10": -0.37, "rev-vdW-DF2": -0.21, "vdW-DF2": -0.21}, {"member": "CH2F2", "note": "0.9 per nm²; no bond to the surface; counted from a metastable form of the clean slab; the search also met a lower product of a reaction, at -2.95 eV in r²SCAN+rVV10; its class is unchecked against measurements", "r²SCAN+rVV10": -0.32, "rev-vdW-DF2": -0.19, "vdW-DF2": -0.21}, {"member": "CHF3", "note": "0.9 per nm²; no bond to the surface; counted from a metastable form of the clean slab; its class is unchecked against measurements", "r²SCAN+rVV10": -0.27, "rev-vdW-DF2": -0.17, "vdW-DF2": -0.19}, {"member": "CF4", "note": "0.9 per nm²; no bond to the surface; counted from a metastable form of the clean slab; its class is unchecked against measurements", "r²SCAN+rVV10": -0.21, "rev-vdW-DF2": -0.14, "vdW-DF2": -0.16}], "agreement": {"margin": 0.05, "all methods": {"on_each_member's_sign": {"agree": 5, "disagree": 0}, "on_each_pair's_order": {"agree": 2, "disagree": 0, "too_close_to_tell": 8}}, "rev-vdW-DF2 against r²SCAN+rVV10": {"on_each_member's_sign": {"agree": 5, "disagree": 0}, "on_each_pair's_order": {"agree": 3, "disagree": 0, "too_close_to_tell": 7}, "mean_difference": 0.106, "mean_absolute_difference_as_percent_of_the_mean_size": 39.0, "mean_absolute_difference_in_changes_between_members_as_percent_of_their_mean_size": 51.1}, "vdW-DF2 against r²SCAN+rVV10": {"on_each_member's_sign": {"agree": 5, "disagree": 0}, "on_each_pair's_order": {"agree": 3, "disagree": 0, "too_close_to_tell": 7}, "mean_difference": 0.092, "mean_absolute_difference_as_percent_of_the_mean_size": 33.8, "mean_absolute_difference_in_changes_between_members_as_percent_of_their_mean_size": 57.4}}}]}